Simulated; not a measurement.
{"capacitor": "A film of polar (Pca2₁) HfO₂ (001), 8 cation planes thick, at the polar bulk's lattice, between Ir(111) electrodes", "model": "It's a periodic stack at 0 K, which starts as one domain with abrupt, coherent interfaces, though the search may move their outermost anions. One slab of the electrode joins the film's top to the next image's bottom, which shorts the capacitor. The cell's area is 26.2 Å², each plane has 2 of the film's cations, and the electrodes are strained onto it. Unless a change is named, the film starts stoichiometric, with each face ending in half of a plane of O, one for each outermost cation. Polarisation is counted from the cubic fluorite's, with every O kept between its two planes of cations.", "method": "Plane-wave PAW DFT in VASP 6.6.1 at 520 eV, with 6 irreducible k-points, Gaussian smearing of 0.15 eV and no spin. For each face the learned potential PET-MAD proposed structures, from a basin-hopping search of the registry and the outermost atoms' places, at one orientation of the electrode. Where it found several low ones, they were ranked by three DFT steps each, in a film of 6 cation planes whose middle was held as in the bulk. The whole stack's atoms and its third cell vector were then relaxed in r²SCAN+rVV10, with PET-MAD proposing the steps. Every other method is a single point on that structure. A barrier is the distance from the Fermi level to the film's band edge, extrapolated to its outermost cations along the straight line of the electrostatic potential at its middle's atoms, whose slope is the field. In a polar (001) fluorite that line is fitted with a tail from each face, which falls to 31% a plane, so its field is the one that the middle would have without the faces' distortions. r²SCAN+rVV10's edges are those of a crystal that repeats the film's middle, on a Γ-centred mesh and without spin–orbit coupling. Each other method's edges are those, moved by its difference from r²SCAN+rVV10 in the bulk. r²SCAN+rVV10, PBEsol, LDA and RPBE, whose gaps are too small, are each self-consistent in the whole stack, as is TASK, whose gap is wider. The values with HSE06's edges keep r²SCAN+rVV10's potential and Fermi level in the stack. Here HSE06 is also self-consistent in the whole stack, electrode included, on a coarser mesh of 2 irreducible k-points. Its difference from r²SCAN+rVV10 on that mesh is added to r²SCAN+rVV10's values on the usual one. A hybrid isn't reliable in metals, so neither HSE06 value is a reference for the other.", "known_errors": "These ideal interfaces miss our marks against measured ones, which are rough, oxidised and full of defects. Our 52 barriers with HSE06's edges are a mean of 0.6 eV (28%) off, counting three that we couldn't calculate as wholly wrong, and their changes between electrodes 0.47 eV (94%), with 71% of signs right. In GaN the Fermi level always came out too near the valence band, by up to 1.2 eV. In our own tests, HSE06 in the whole stack differed from its edges alone by a mean of 0.15 eV, and by up to 0.7 (25%). An electrode twice as thick moved two stacks' barriers by up to 0.07 eV (3%), and Quantum ESPRESSO matched VASP's PBEsol barriers to a mean of 0.01 eV (under 1%). Faces of nearly the same energy can have very different barriers, and the search can miss a lower one. Between HfO₂, Hf₀.₅Zr₀.₅O₂ and ZrO₂ on one electrode, beyond the usual shift between those films, 30% of the barriers differed by over 0.25 eV (14% of their mean), and the worst by 2.5 eV, which can reverse the change on switching. So such a difference may come from the face that was found, and not from the film or electrode.", "numerical_checks": "The relaxation took 5 DFT points, and left a largest force of 0.018 eV/Å. With the faces' tails fitted, r²SCAN+rVV10's voltage across the film, as the top's barrier less the bottom's, is 0.29 V, where a plain line gives 0.04. A single point with spin ended with no moment over 0.05 µB. A finer k-mesh moves PBEsol's barriers by up to 0.015 eV (0.3% of its gap), and the voltage across the film from 0.290 to 0.299 V (by 3%).", "doubts": ["The electrode is strained by up to 6.4%."], "the_film's_bulk": {"lattice": "stress-free", "atoms_in_its_cell": 12, "that_cell's_r²SCAN+rVV10_edges_A": [5.221, 5.012, 5.035], "angles_deg": [90.0, 90.0, 90.0], "gaps_eV": {"r²SCAN+rVV10": 4.95, "PBEsol": 4.36, "LDA": 4.28, "RPBE": 4.54, "TASK": 5.82, "HSE06": 6.12}, "the_polar_phase's_r²SCAN+rVV10_polarisation_across_the_film_uC_per_cm2": 54.8, "its_PBEsol_optical_permittivity": 5.0}, "the_electrodes": {"crystal": "fcc Ir", "face": "Ir(111)", "r²SCAN+rVV10_bulk_a_b_c_A": [3.847, 3.847, 3.847], "principal_strains_to_fit_the_film_percent": [6.4, -4.0], "atomic_planes": 5, "atoms_in_its_first_plane": {"Ir": 4}}, "outcome_polarised_upwards": "It stays polar, with 104% of the bulk's polarisation across its middle.", "barriers_at_the_bottom_and_top_eV": {"HSE06's edges on r²SCAN+rVV10's line-up": {"for_electrons": [3.22, 3.51], "for_holes": [2.91, 2.63]}, "r²SCAN+rVV10": {"for_electrons": [2.8, 3.08], "for_holes": [2.17, 1.88]}, "PBEsol": {"for_electrons": [2.44, 2.73], "for_holes": [1.94, 1.65]}, "LDA": {"for_electrons": [2.35, 2.64], "for_holes": [1.95, 1.66]}, "RPBE": {"for_electrons": [2.56, 2.87], "for_holes": [2.0, 1.7]}, "TASK": {"for_electrons": [3.34, 3.67], "for_holes": [2.5, 2.16]}, "HSE06 in the whole stack": {"for_electrons": [3.38, 3.61], "for_holes": [2.75, 2.52]}}, "upward_field_in_the_film_MV_per_cm": {"r²SCAN+rVV10": 1.6, "PBEsol": 1.7, "LDA": 1.6, "RPBE": 1.8, "TASK": 1.9, "HSE06 in the whole stack": 1.3}, "barriers_on_the_coarser_mesh_eV": {"r²SCAN+rVV10": {"for_electrons": [2.79, 3.07], "for_holes": [2.17, 1.9]}, "HSE06": {"for_electrons": [3.38, 3.6], "for_holes": [2.76, 2.54]}}, "run_times": ["r²SCAN+rVV10 relaxation of the film's bulk crystal in VASP (12 atoms): 678 s on 32 vCPUs (AMD EPYC).", "r²SCAN+rVV10, PBEsol, LDA, RPBE, TASK band edges of the film's bulk crystal in VASP (12 atoms): 100 s on 32 vCPUs (AMD EPYC).", "HSE06 band edges of the film's bulk crystal in VASP (12 atoms): 1,671 s on 32 vCPUs (AMD EPYC).", "r²SCAN+rVV10 Berry phases and PBEsol optical permittivity of the film's bulk crystal in VASP (12 atoms): 1,045 s on 32 vCPUs (AMD EPYC).", "r²SCAN+rVV10 relaxation of an electrode's bulk crystal in VASP (4 atoms): 359 s on 16 vCPUs (AMD EPYC).", "search for an interface's structure with the learned potential PET-MAD, 2 runs (44 atoms): 180 to 299 s each on 32 vCPUs (AMD EPYC, Intel Xeon).", "first relaxation of a capacitor with the learned potential PET-MAD, 3 runs (56 to 68 atoms): 14 to 15 s each on 8 vCPUs (AMD EPYC, Intel Xeon).", "r²SCAN+rVV10 relaxation of a capacitor in VASP, with steps from PET-MAD, 3 runs (56 to 68 atoms): 696 to 1,104 s each on 32 vCPUs (AMD EPYC).", "r²SCAN+rVV10 single point of a capacitor in VASP, with Bader charges by critic2 (68 atoms): 421 s on 32 vCPUs (Intel Xeon).", "PBEsol, LDA, RPBE single points of a capacitor in VASP (68 atoms): 866 s on 32 vCPUs (AMD EPYC).", "PBEsol single point of a capacitor in VASP (68 atoms): 447 s on 32 vCPUs (AMD EPYC).", "r²SCAN+rVV10 single point of a capacitor with spin in VASP (68 atoms): 769 s on 32 vCPUs (AMD EPYC).", "TASK single point of a capacitor in VASP (68 atoms): 437 s on 32 vCPUs (AMD EPYC).", "r²SCAN+rVV10 band edges and Berry phase of a crystal that repeats the film's middle in VASP (12 atoms): 90 s on 32 vCPUs (AMD EPYC).", "r²SCAN+rVV10, HSE06 single points of a capacitor in VASP (68 atoms): 8,449 s on 32 vCPUs (AMD EPYC)."]}